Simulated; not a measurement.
{"reaction": "NiCl2 + GeH4 → NiH(GeH3)Cl2", "what": "Oxidative addition in the gas: the metal inserts into the Ge–H bond of GeH4.", "about": "One reaction of two uncharged molecules in the gas. The first is a precursor for atomic layer or chemical vapour deposition, a fragment of one or the product of its earlier exchanges, and the other a co-reactant, etchant, by-product or radical that it may meet. Such reactions run where doses overlap, and are only analogues of those on a surface. The reaction was listed by rule, so the same pair may react faster in another way, and its molecules may never have been made. Each is taken as a monomer, though some, such as BH3 and many of Al's, dimerise. Formulas show which atoms are joined, and no multiple bonds.", "method": {"program": "PySCF 2.15.1, in Gaussian basis sets with density fitting. Elements beyond Kr have scalar-relativistic core potentials, and lighter ones no relativity.", "search": "The learned potential OrbMol-v2 searched each molecule's shapes, conformers and spins. It sought the path from random guesses with the bonds half made, and by drawing the free molecules together, and followed each saddle down on both sides. Isomers of one complex are taken to interconvert freely.", "structures": "The lowest few forms of each molecule and the lowest path's saddles were relaxed in ωB97X-D3(BJ), in def2-TZVP with def2-SVP on C and H. So were that path's intermediates, and the reactants' complex and the deepest one where the potential binds them by over 34 kJ/mol, in one whole spin. That functional also gave the harmonic vibrations (by finite differences), the dipoles, the Mayer bond orders and the Hirshfeld charges, whose free atoms are spherical, spin-restricted Hartree–Fock ones.", "energies": "Single points on those structures in def2-TZVPD, with no counterpoise correction. ωB97M-V is the main method, and each molecule has the spin that is lowest in it. Open shells are unrestricted, and so is a singlet saddle, pair's complex or molecule with a partly filled d shell, where ωB97X-D3(BJ) finds that lower. Those states were tested for stability only in that functional, from which the others start. The d⁰ molecules of Cr, Ru and Os were tested too, unless a doubt says otherwise, but are taken as open shells only where all four functionals prefer that by 8 kJ/mol or more, since exact exchange favours it. Other singlet molecules are restricted and untested. r²SCAN has no exact exchange, and usually puts barriers too low. Spin–orbit coupling is left out, but for the levels of free O, OH and halogen atoms, which are from separate first-order PBE0 runs in our DFT code.", "thermal_terms": "Ideal gases at 1 bar, of rigid rotors with unscaled harmonic vibrations, each in one conformer. The entropy of modes under about 100 cm⁻¹ is damped by Grimme's formula. All the methods share these terms."}, "known_errors": ["Against measurements on small molecules, ωB97M-V missed three of our five marks. Its reaction enthalpies are off by 7 kJ/mol on average (8%) in 27 cases with no transition metal, which passed, and by 20 (24%) in 14 with one, which missed. Its 16 rates of abstraction are off threefold on average, which passed. Its 12 other rates are off twentyfold, and their changes between like cases by 106%, which missed. The worst are its only two of transition metals: Ti(NMe2)4 with NH3 is ten million times too slow, for no known reason, and Fe(CO)4 with H2, which changes spin, 20,000 times too fast. Its 20 activation energies are off by 7 kJ/mol (42%), which missed. In that order CCSD(T), which lacks that Ti case, is off by 6%, 16%, elevenfold, eightfold and 21%. Four more cases have no calculated rate. Nearly all the rates are of silanes and germanes, and none is of Mo, W, Ru, Rh or Ir, nor of an exchange between centres, a silylation, an addition to an oxo or a transfer of O.", "In 47 random cases with a rate, most of them small, a separate search from other random starts gave one over ten times higher in 1 (2%), by 300,000 times, and over ten times lower in 2.", "DFT refines only the potential's lowest saddle for a stage, unless that fails. "], "molecules": {"NiCl2": {"spin": "triplet", "charges_e": ["Ni +0.41"], "dipole_D": 0.01, "symmetry_number": 2}, "GeH4": {"spin": "singlet", "reacting_bonds": ["Ge–H 1.53 Å, order 0.96"], "charges_e": ["Ge +0.24"], "dipole_D": 0.0, "symmetry_number": 12}, "NiH(GeH3)Cl2": {"spin": "singlet", "other_spins_over_it_kJ_mol": {"triplet": {"ωB97M-V": 9.2, "PW6B95-D3(BJ)": 7.6, "PBE0-D3(BJ)": 9.9, "r²SCAN-D4": 7.2}}, "reacting_bonds": ["Ni–Ge 2.48 Å, order 0.50", "Ni–H 1.54 Å, order 0.59"], "charges_e": ["Ni +0.15"], "dipole_D": 2.03, "symmetry_number": 2}}, "the_parted_bond_in_the_product": "Ge–H 4.01 Å, order 0.06", "reaction_enthalpy_at_298_K_kJ_mol": {"ωB97M-V": 160.8, "PW6B95-D3(BJ)": 144.7, "PBE0-D3(BJ)": 137.1, "r²SCAN-D4": 105.4, "range": "55.4 kJ/mol, 40% of their mean size", "signs": "agree"}, "of_which_zero_point_kJ_mol": -4.2, "reaction_entropy_at_298_K_J_mol_K": -114.2, "ωB97M-V_reaction_free_energy_at_1_bar_kJ_mol": {"100 °C": 203.8, "200 °C": 215.6, "300 °C": 227.1, "400 °C": 238.4}, "paths": [{"whole_spin": "singlet", "tries": 240, "path": "None was found, which doesn't show that the reaction is slow."}, {"whole_spin": "triplet", "tries": 240, "path": "None was found, which doesn't show that the reaction is slow.", "lowest_complexes_found": [{"what": "the reactants' complex", "enthalpy_over_the_free_reactants_at_298_K_kJ_mol": {"ωB97M-V": -26.6, "PW6B95-D3(BJ)": -26.4, "PBE0-D3(BJ)": -30.7, "r²SCAN-D4": -31.1, "range": "4.7 kJ/mol, 16% of their mean size", "signs": "agree"}, "entropy_at_298_K_J_mol_K": -101.8, "parting": ["Ge–H 1.59 Å, order 0.67"], "forming": ["Ni–Ge 2.78 Å, order 0.25", "Ni–H 1.78 Å, order 0.30"], "charge_on_the_first_reactants_atoms_e": -0.2, "spin_on_them": 1.92}]}], "doubts": ["Some of these results are doubtful; see the notes after them."], "notes_on_the_results": {"doubts": ["NiH(GeH3)Cl2 mixes spins (⟨S²⟩ is 1.09 in ωB97M-V, for 0), so one determinant describes it poorly, and nothing was projected out.", "In ωB97X-D3(BJ) NiH(GeH3)Cl2 has a triplet form at least 191 kJ/mol lower, in which a new Ge–H bond has formed, so it may not last."]}, "run_times": ["search over shapes, conformers and spins, with the learned potential OrbMol-v2, 3 runs (3 to 8 atoms): 10 to 26 s each on 4 vCPUs (AMD EPYC, Intel Xeon).", "ωB97X-D3(BJ) relaxations and vibrations, and single points in four functionals, in PySCF, 2 runs (3 to 8 atoms): 596 to 5,150 s each on 16 vCPUs (AMD EPYC, Intel Xeon).", "ωB97X-D3(BJ) relaxations and vibrations, and single points in four functionals, in PySCF (5 atoms): 24 s on 4 vCPUs (AMD EPYC).", "search for a reaction's path, with the learned potential OrbMol-v2, 4 runs (8 atoms): 207 to 308 s each on 16 vCPUs (AMD EPYC).", "ωB97X-D3(BJ) relaxation of a complex, its vibrations, and single points in four functionals, in PySCF (8 atoms): 908 s on 8 vCPUs (AMD EPYC)."]}